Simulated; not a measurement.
{"film": "amorphous In–Ga–Zn oxide (In:Ga:Zn = 3:2:1)", "defect": "one F in place of an O", "series": "F atoms in place of O in amorphous In–Ga–Zn oxide (In:Ga:Zn = 3:2:1), from site to site", "method": "Plane-wave PAW DFT in our DFT code, at the one k-point (¼, ¼, ¼) and at the film's own fixed lattice. r²SCAN found the structures, with the middle of a smooth cutoff at 330 eV in the searches and then at 540 eV. HSE06, DD-PBE0 and HISS are single points at those structures, at 510 eV. DD-PBE0 has 1/ε∞ = 0.267 of exact exchange, by the film's calculated ε∞, and HISS is a double range-separated hybrid. An even number of electrons was relaxed without spin, and then tested for a lower magnetic state in r²SCAN, but not in the hybrids. \"HSE06, relaxed\" is no single point, but has each structure converged again in HSE06. At each charge DFT relaxed starting structures about the site. Where a first round of those gave a form of the wanted sort, with an even number of electrons, a learned potential proposed more. The lowest form of that sort was taken, which needn't be the lowest in the cell. Where hops were searched, it then settled, step by step, into any lower minimum that it reaches with its charge kept, either over less than 0.2 eV or, if that minimum is no hop away, by a way no higher than its lowest hop. The film wasn't annealed about it. At +1 it's the ion F⁻ at the chosen O's site, or within 2.5 Å of it. At −1, r²SCAN searched for a form that traps two further electrons on metals, of which one lies within 4.2 Å of that site or of the ion. Where there is none, or the level (+1/−1) lies over the conduction edge, it's a shallow donor as far as this search shows, and any such trap is at most metastable. Its starts had the ion at or beside its site, so that form and level are for an ion that has had no time to diffuse away. Parting into a neutral vacancy and a distant ion is often lower, and is estimated apart, where both were calculated. That adds the vacancy's formation energy to that of the added ion that is its cell's lowest in r²SCAN, with no interaction or barrier. Charge 0 wasn't searched, since all three traps of one electron that we tested gave it to the band in a larger cell. A hop moves the defect by over 1.5 Å, or changes which anions are bonded to each other. It keeps its charge all the way, and in r²SCAN has a barrier back of at least 0.15 eV. Ways on which the charge leaves for a band weren't aimed at, and don't count. A move of under 2.5 Å counts only if the ion both loses a metal and gains one. Changing places with an O was hardly searched. A hop may only cross the void that it's in, and leaving that can take several times as much, so the lowest doesn't show how mobile it is. Its hops were aimed at places between the film's atoms. Most leave its own site vacant, though an O may move in. Those by way of a second vacancy, which may be far lower, weren't searched. A hop's barrier is r²SCAN's highest saddle over the start, with no zero-point energy or correction for images. Where it has several, those within 0.1 eV of that one were tested too, and some lower ones, as where its prefactor is large. Its rate adds the waiting time over any of them that lengthens the wait by a quarter or more in some method. An untested one may still be the slowest. A rate is along that one way, and counts no time in any minimum but the start. A hop's end may fall further. A single hop may be undone, so these aren't the activation energies of diffusion. Climbing-image nudged elastic bands (NEBs) ran towards the likeliest neighbouring minima. A saddle was sought at each hump, and any that converged was relaxed down both sides, until saddles, or NEBs with no hump, joined the two ends, or a few rounds had run. The lowest hops found are given, with each sort of end in turn. Rates are from harmonic transition-state theory with quantum modes and no thermal expansion, times Skodje and Truhlar's tunnelling factor for a parabolic barrier. A prefactor is one saddle's rate divided by exp(−barrier/kT), so it includes the zero-point energy, which the barrier leaves out. Every method's rate has r²SCAN's prefactor, in which any other mode within 15 cm⁻¹ of zero counts as 15. The modes are the whole cell's, at the lower cutoff. Structures and charges are r²SCAN's. A way that was still unjoined after a few rounds of NEBs was dropped, unless those put it under every joined hop, in which case more were run. In, Ga and Zn count as bonded to O, F or N within 2.65, 2.35 and 2.5 Å, and to Cl within 0.35 more. Two anions are bonded within 2.1 Å, or 2.3 with Cl. A metal's count of O leaves out an added O₂. Its bond to O is broken or made if it passes that length by 0.15 Å on both sides.", "film's_making": "The film is modelled by 8 cubic, periodic and stoichiometric cells of 174 atoms, with no surface and no hydrogen of their own. A learned potential cooled each from a melt, at 10 K/ps from 1,900 to 700 K, at no pressure. r²SCAN relaxed the cells to zero pressure, though a cube keeps a shear stress of about 1 GPa, and aged them: it put a vacancy (neutral, and +2) or a proton at each O, or a hydride beside each metal atom, relaxed, undid that and relaxed again, and kept any form that was over 0.04 eV lower with no O–O or metal–metal bond. A wider search can still find lower ones. A sputtered or ALD film isn't made so, and its structure may differ.", "known_errors": "At 14 sites of seven such defects in two compositions, r²SCAN's search was repeated with about twice the starts and paths. Two, of F and Cl in an O's place, found lower starts and hadn't ended. Of the others' 14 lowest barriers, eight stayed within 0.05 eV, and six fell, by 3 to 23%, so a lower hop is often missed. Converged again in cells four times as large, in r²SCAN at the lower cutoff, 13 barriers moved by 0.06 eV (root mean square; 4% of their mean), and one of them by about 20%. Another, which moves 26 atoms, didn't converge there. At the same structures, 94 r²SCAN barriers, none of them O₂'s, differed in VASP by 0.05 eV (root mean square; 4% of their mean), and the oxide ion's by 9%. Against the RPA at the same structures, 131 barriers of F, Cl, N₂ and the oxide ion differed by 8% in r²SCAN, 4% in HSE06, 5% in DD-PBE0 and 14% in HISS (root mean squares, over their mean of 1.3 eV). These defects' prefactors weren't tested, and nor was the harmonic approximation.", "lab_check": "We know of no measured barrier or rate that is surely this defect's, so these values are unchecked.", "cell": {"atoms": "In36 Ga24 Zn12 O102", "side_Å": 12.98, "film's_density_g/cm³": 6.15}, "site": "cell 5, site 109 (InGa2Zn), an O that was chosen at random, apart from its cell's others", "charges": [{"charge": "+1", "start": {"it_is": "a fluoride ion", "its_anions": [{"atom": "F", "its_metals_(and_how_many_O_each_has)": "Ga at 1.91 Å (3 O), In at 2.21 Å (5 O)", "Bader_charge_e": -0.8}]}, "search": "18 relaxations at neighbouring places, 14 NEBs and 11 saddles, some of which may be the same", "hops": [{"hop": "F moves to another place", "its_move_Å": 1.77, "its_metals": {"kept": "In", "lost": "Ga", "gained": "In"}, "from_its_site_at_the_start_and_the_end_Å": [0.5, 2.2], "an_O_ends_within_1_Å_of_where_it_was": false, "saddles_on_the_way": 1, "film's_change": {"furthest_move": "O by 2.01 Å", "move_over_0.5_Å": "6 O, 1 F, 2 Ga and 1 In", "bonds_broken": "4 In–O and 2 Ga–O", "bonds_made": "3 In–O and 2 Ga–O"}, "saddle": {"its_unstable_mode_moves_most": "O", "its_anions": [{"atom": "F", "its_metals_(and_how_many_O_each_has)": "In at 2.15 Å (5 O), In at 2.24 Å (4 O)", "Bader_charge_e": -0.8}], "moving_O's_metals": "Ga at 1.99 Å (5 O), In at 2.05 Å (4 O)", "atoms_within_3.5_Å_of_the_moving_O_xyz": "O 0.00 0.00 0.00; Ga -0.48 1.19 1.52; In 1.46 0.37 -1.39; O 0.30 -0.13 2.64; In 0.69 -2.11 1.72; F 2.60 1.00 0.44; O -2.28 0.72 1.63; O -0.14 2.86 0.60; In -2.12 -1.39 -1.60; O -0.71 -2.73 -1.05; Ga -0.67 2.89 -1.17; O 0.65 2.20 -2.24; O -1.38 -2.42 1.86; In 2.37 0.37 2.48; O 1.42 -0.99 -2.99", "imaginary_wavenumber_cm⁻¹": 92}, "end": {"it_is": "a fluoride ion", "its_anions": [{"atom": "F", "its_metals_(and_how_many_O_each_has)": "In at 2.11 Å (4 O), In at 2.14 Å (5 O)", "Bader_charge_e": -0.79}]}, "end_over_the_start_eV": {"r²SCAN": 0.89, "HSE06": 0.81, "DD-PBE0": 0.79, "HISS": 0.71, "HSE06, relaxed": 0.79}, "barrier_eV": {"r²SCAN": 1.45, "HSE06": 1.46, "DD-PBE0": 1.46, "HISS": 1.53, "HSE06, relaxed": 1.44}, "barrier's_range_across_methods": {"eV": 0.08, "percent_of_their_mean": 6}, "zero-point_change_eV": -0.01, "rates": {"100 °C": {"prefactor_THz": 16.0, "log10_of_the_rate_per_second": {"r²SCAN": -6.4, "HSE06": -6.5, "DD-PBE0": -6.6, "HISS": -7.4, "HSE06, relaxed": -6.3}, "range_in_decades": 1.1}, "250 °C": {"prefactor_THz": 16.0, "log10_of_the_rate_per_second": {"r²SCAN": -0.8, "HSE06": -0.8, "DD-PBE0": -0.9, "HISS": -1.5, "HSE06, relaxed": -0.7}, "range_in_decades": 0.8}, "400 °C": {"prefactor_THz": 16.0, "log10_of_the_rate_per_second": {"r²SCAN": 2.3, "HSE06": 2.3, "DD-PBE0": 2.2, "HISS": 1.8, "HSE06, relaxed": 2.4}, "range_in_decades": 0.6}}}], "barriers_of_the_other_hops_that_were_found,_in_r²SCAN_at_the_lower_cutoff_eV": [1.96, 2.08], "notes": ["r²SCAN's search also met a minimum 0.25 eV under the start, with the defect 2.9 Å away and 2 of the atoms moved by over 0.5 Å."]}], "note_on_the_runs": "A run of rough relaxations has up to four, with the time of all and the steps of the longest.", "run_times": ["rough r²SCAN relaxations of a search, in our DFT code, 5 runs (174 atoms): 736 to 2,215 s each on 4 vCPUs (AMD EPYC 9755, Intel Xeon).", "rough r²SCAN bands, with their saddles and descents, in our DFT code, 14 runs (174 atoms): 410 to 6,766 s each on 4 vCPUs (AMD EPYC, AMD EPYC 9755, Intel Xeon).", "r²SCAN saddle search and single point, in our DFT code (174 atoms): 259 s on 8 vCPUs (AMD EPYC).", "single points in HSE06, DD-PBE0, HISS, with the search for lower states, in our DFT code, 2 runs (174 atoms): 51 s each on one H100.", "HSE06 saddle search and single point, in our DFT code (174 atoms): 32 s on one H100.", "r²SCAN relaxation and single point, in our DFT code (174 atoms): 302 s on 8 vCPUs (AMD EPYC 9755).", "HSE06 relaxation and single point, in our DFT code (174 atoms): 26 s on one H100.", "the whole cell's rough r²SCAN force constants, by finite differences, in our DFT code, 2 runs (174 atoms): 237 to 254 s each on one H100."]}